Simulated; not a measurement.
{"formula": "FrMgGaF6", "space_group": "Imma", "property": "orbital make-up of the electronic states", "method": {"name": "r²SCAN, with Löwdin's projections of the states", "program": "our DFT code", "known_error": "In our tests on 61 crystals, our DFT code and VASP agreed within 0.05 eV on a centre and 1 point on a share nine times in ten, but another choice of orbitals often changes a share by 10 to 60% of itself, and typically moves a centre by 0.1 eV, or by 0.3 for an early metal's d and 0.7 for a metal's p."}, "notes": ["Our DFT code projects the states on free atoms' orbitals, made orthogonal by Löwdin's method, and our own script averages over energy, so counts and shares are approximate.", "A shell's centre is the mean energy of the middle 80% of its filled states, over all its element's atoms, and its marks are the means around their 10% and 90% points. Its count includes its share of the bonds, so a formally empty shell has one too.", "What a shell has below the lowest energy that is counted, as in the 2s bands of N, O and F, is left out, so its count can be short.", "Energies are from the valence-band top, and states are counted down to −12 eV, or −17 for Ga 4s. A shell may have gaps between its marks, so its centre is a mean and needn't be a level. Weight in a distant band can pull a mark far out, and the centre too.", "The shares of the highest filled and the lowest empty state are means over any states that are degenerate with them. Those within 0.3 eV can differ, since a flatter band nearby can outweigh that state.", "The values leave out spin–orbit coupling.", "The remaining notes are on the crystal's structure and ground state.", "Nearly all the compounds of Fr from which the hull is built are copies of like elements' compounds, so a missing competing phase is likelier than usual.", "The gap of a halide in r²SCAN is typically 25 to 35% too narrow, by our tests."], "caution": "Some of these results are doubtful; see the notes after them.", "values": {"filled_shells": {"Ga 4s": {"electrons_per_atom": 0.4, "centre_eV": -5.4, "lower_mark_eV": -5.8, "upper_mark_eV": -4.0}, "Ga 4p": {"electrons_per_atom": 0.6, "centre_eV": -3.36, "lower_mark_eV": -4.4, "upper_mark_eV": -2.1}, "F 2p": {"electrons_per_atom": 5.7, "centre_eV": -1.62, "lower_mark_eV": -3.8, "upper_mark_eV": -0.3}}, "shares_within_0.3_eV_of_the_valence_band_top_percent": {"F 2p": 97, "the rest": 3}, "shares_within_0.3_eV_of_the_conduction_band_bottom_percent": {"Ga 4s": 25, "F 2p": 7, "Ga 4p": 1, "the rest": 68}, "shares_of_the_highest_filled_state_percent": {"F 2p": 99, "the rest": 1}, "shares_of_the_lowest_empty_state_percent": {"Ga 4s": 23, "F 2p": 5, "the rest": 72}}, "structure": {"cell": {"a": 7.264, "b": 7.289, "c": 10.274}, "sites": [["Fr", "4e", 0, 0.25, 0.6193], ["Mg", "4c", 0.25, 0.25, 0.25], ["Ga", "4a", 0, 0, 0], ["F", "4e", 0, 0.25, 0.3183], ["F", "4e", 0, 0.25, 0.937], ["F", "16j", 0.184, 0.054, 0.1216]], "relaxed_in": "r²SCAN", "starting_structure": "a guess, made by putting other elements into another crystal's structure, with its cell estimated from like compounds, by learned potentials and a fit to DFT's volumes"}, "ground_state": {"method": "r²SCAN", "program": "our DFT code", "energy_above_hull_meV_per_atom": 0, "magnetic_order": "none"}, "notes_on_the_results": {"notes": ["The rest of the states lies in shells that aren't named, such as most elements' outer s, or in no orbital, as between the atoms. At the conduction-band bottom it is so large that the named shells are a poor description. Most metals' empty p shells aren't projected on, so their neighbours' counts and shares take in part of that weight."]}, "run_times": {"this_property": ["Our DFT code, r²SCAN single point with density of states (18 atoms, 5×5×5 k-mesh, 11×11×11 k-mesh for the density of states): 52 s on 16 vCPUs (Intel Xeon)."]}}